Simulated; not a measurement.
{"material": "C2/c Cu₆Sn₅(100) on Fd-3m Ge(110)", "family": "metals on semiconductors and insulators", "design": {"substrate": "Ge", "film": "Cu6Sn5", "fit": 1}, "method": "One abrupt interface between two stoichiometric slabs in vacuum, at 0 K, with the film strained to the substrate. Indices are on the axes of each space group's standard setting. Each crystal was relaxed beforehand in r²SCAN+rVV10 in VASP. The learned potential PET-MAD ranked its faces and endings, and with D3 chose the arrangement, and but for magnetic metals and some other magnets set the film's thinning and inner displacements and each slab's far face, which DFT holds as they are. r²SCAN+rVV10 in our DFT code (PAW, 480 eV, dipole correction) relaxed up to 6 Å on each side of the interface, and the same atoms of each slab alone, for up to three pairs of endings. The values are those of the pair with the highest work of separation less the cost of its two cuts, which is the potential's less what the bare slabs gain in DFT. Band edges are those of the unstrained bulk crystals in HSE06, plus any spin–orbit shift from r²SCAN in VASP, lined up by the atoms' potentials in each slab's middle, and followed to the interface along any field there.", "check_against_measurements": {"summary": "The barriers were compared with published measurements on 249 pairs, whatever face was measured and with a pair's two barriers related by its measured gap, and were 0.45 eV off for electrons and 0.53 for holes (root mean square), with the largest misses on wide gaps. Their differences between two substrates under one metal beat predicting none, though for electrons only narrowly without the gaps of over 5 eV, but those between two metals on one substrate didn't: they were 0.44 eV off against 0.38, though 70% of those measured at 0.2 eV or more had the right sign. The works were compared with those of 62 pairs, mostly from liquid drops on ceramics or glass and then raised by 28% (the median by which the solid metals' calculated surface energies exceed their liquids' measured surface tensions), and were 0.76 J/m² too high on average, most of all on nitrides, SiC and diamond, and their differences were worse than predicting none (1.04 against 0.54 J/m²). The dipole is unchecked. Where two metals' barriers were calculated to differ by 0.65 eV or more, the measured difference was typically a third of that, so a ranking of metals is the calculation's, and may not hold in real contacts. The 25 electron barriers that were calculated at 0.6 eV or less, with 1.5 eV or more for holes, were 0.5 eV too low on average. About a fifth of the library was added after this comparison: most of its magnets, ordered alloys and semimetals, every crystal of over 24 atoms, and those with Pr, Nd or a noble gas. Eleven electron barriers with those metals, seven of them Cr's, were then 0.77 eV off, or 0.43 without Cr on BN, which was 2.2 eV too low. Three more were stopped unfinished.", "properties": {"electron barrier": {"bar": "missed, with an error in a change of substrate of 0.63 eV, against a bar of 0.40 and 1.31 for predicting no change", "least_change_taken_as_resolved": "0.65 eV"}, "hole barrier": {"bar": "missed, with an error in a change of substrate of 0.80 eV, against a bar of 0.40 and 1.71 for predicting no change", "least_change_taken_as_resolved": "0.8 eV"}}, "failed": {"a barrier's change between two metals on one substrate": "an error of 0.44 eV, against a bar of 0.40 and 0.38 for predicting no change", "work of separation": "an error in a change of 1.04 J/m², against a bar of 0.45 and 0.54 for predicting no change"}}, "known_limit": "Against measurements of liquid metals on crystals with a gap, this method's works of separation did worse than predicting no change. They are those of ideal, clean faces, and can be many times the measured ones, above all on diamond, SiC and nitrides. Our DFT code often warns that a k-mesh, which is shifted off Γ, lacks the crystal's symmetry. For 107 bulk crystals with that warning, the HSE06 gaps were within 0.1 eV of VASP's. Its effect on the slabs is untested.", "warnings": ["Nothing tests how far the two crystals would react in time, or whether this interface could be grown. Other faces, endings or oxygen contents can give very different values."], "caution": "Some of these results are doubtful; see the notes after them.", "substrate": {"formula": "Ge", "space_group": "Fd-3m", "lattice_lengths_A": [5.658, 5.658, 5.658], "face": "(110)", "cells_in_the_ending": 1, "outer_planes_before_relaxing": "Ge₂, Ge₂ at 2.0 Å", "hse06_gap_eV": 0.67, "r2scan_rvv10_gap_without_spin_orbit_coupling_eV": 0.44, "spin_orbit_coupling_included": true, "bare_ionisation_energy_eV": 4.55, "bare_electron_affinity_eV": 3.88}, "film": {"formula": "Cu6Sn5", "space_group": "C2/c", "lattice_lengths_A": [10.944, 7.237, 9.824], "face": "(100)", "cells_in_the_ending": 1, "outer_planes_before_relaxing": "Cu₂Sn₂, Cu₂Sn₂ at 1.2 Å, Cu₄Sn₂ at 2.3 Å", "on_the_relaxed_bare_face": "each element's outermost atom lies at a depth of 0.0 Å for Sn and 0.4 Å for Cu", "note": "The lattice lengths are the unstrained crystal's, and the bare levels the strained film's.", "bare_work_function_eV": 4.56}, "fit": "1 cell of Cu₆Sn₅(100) on 3 of Ge(110), with [010] along [1-1-2], in 67.9 Å² and 138 atoms; the film is strained by −0.2% and −4.2% in the plane and +2.3% along its normal", "values": {"electron_barrier_eV": 0.65, "hole_barrier_eV": 0.02, "work_of_separation_J_per_m2": 1.74, "shortest_distance_across_A": 2.38, "interface_dipole_eV": 0.02}, "standard_errors": {"work_of_separation_J_per_m2": 0.03, "electron_barrier_eV": 0.2, "hole_barrier_eV": 0.2, "interface_dipole_eV": 0.21, "shortest_distance_across_A": 0.01}, "definitions": {"electron_barrier_eV": "The substrate's conduction edge less the Fermi level.", "hole_barrier_eV": "The Fermi level less the substrate's valence edge.", "work_of_separation_J_per_m2": "The energy to part the interface into two relaxed slabs, with the film still strained.", "shortest_distance_across_A": "The shortest distance between an atom of the substrate and one of the film.", "interface_dipole_eV": "How far joining raises the film's levels against the substrate's, from where a common vacuum level puts them.", "standard_errors": "Rough allowances for tied endings, a field in a slab, charge in r²SCAN's bands or a semimetal's gap on the k-mesh. They aren't statistical, and leave out the method's own error."}, "search": ["the learned potential PET-MAD, with D3's dispersion, relaxed 30 placings of 3 pairs of endings, and has a work of separation of 1.80 J/m² for this one", "Ge ends, before relaxing and in one cell of its face, in Ge₂, Ge₂ at 2.0 Å", "Cu₆Sn₅ ends, before relaxing and in one cell of its face, in Cu₂Sn₂, Cu₂Sn₂ at 1.2 Å, Cu₄Sn₂ at 2.3 Å", "the far face of Ge, away from the interface, is capped with hydrogen, which the count of atoms includes"], "other_endings": ["in the same DFT with Cu₆Sn₅ ending in Cu₂Sn₂, Cu₂Sn₂ at 1.1 Å, Cu₂Sn₂ at 2.2 Å, which ranks 0.03 J/m² behind: electron barrier 0.66 eV, hole barrier 0.01 eV, dipole −0.09 eV and work of separation 1.72 J/m², with a bare work function of 4.44 eV for Cu₆Sn₅ and Cu–Ge nearest across (its joined cell's furthest atom, of Sn, moved 0.48 Å; less sure, for charge in r²SCAN's own bands and states deep in a bare slab's gap)", "in the same DFT with Cu₆Sn₅ ending in Cu₂Sn₂, Cu₄Sn₂ at 1.2 Å, Cu₂Sn₂ at 2.3 Å, which ranks 0.07 J/m² behind: electron barrier 0.72 eV, hole barrier −0.05 eV, dipole −0.12 eV and work of separation 1.69 J/m², with a bare work function of 4.47 eV for Cu₆Sn₅ and Cu–Ge nearest across (its joined cell's furthest atom, of Sn, moved 0.73 Å; less sure, for charge in r²SCAN's own bands, a negative barrier and states deep in a bare slab's gap)", "another pair of endings ties with the first, in this ranking or in the potential's alone, so its values could have come first"], "bonding": "shortest distance across 2.38 Å (Cu–Ge, the film's atom first); contacts within 1.17 times their covalent radii and 0.7 Å of both atoms' shortest: Cu–Ge 5.9 per nm² at 2.38–2.57 Å, Sn–Ge 5.9 per nm² at 2.64–2.79 Å", "structure": {"cell_A": [[4.001, 5.658, 0.0], [-8.002, 5.658, 0.0], [0.0, 0.0, 51.84]], "symbols": "Ge Ge Ge Ge Ge Ge Ge Ge Ge Ge Ge Ge Ge Ge Ge Ge Ge Ge Ge Ge Ge Ge H H Ge Ge Ge Ge Ge Ge Ge Ge Ge Ge Ge Ge Ge Ge Ge Ge Ge Ge Ge Ge Ge Ge H H Ge Ge Ge Ge Ge Ge Ge Ge Ge Ge Ge Ge Ge Ge Ge Ge Ge Ge Ge Ge Ge Ge H H Sn Sn Cu Cu Sn Sn Cu Cu Cu Cu Cu Cu Sn Sn Cu Cu Sn Sn Cu Cu Sn Sn Sn Sn Cu Cu Sn Sn Cu Cu Cu Cu Cu Cu Sn Sn Cu Cu Sn Sn Cu Cu Sn Sn Sn Sn Cu Cu Sn Sn Cu Cu Cu Cu Cu Cu Sn Sn Cu Cu Sn Sn Cu Cu Sn Sn", "substrate_atoms": 72, "positions_from_the_learned_potential_A": [[-2.0, 9.89, 7.87], [-4.0, 8.51, 7.87], [-4.0, 7.08, 9.84], [-2.0, 5.66, 9.84], [-6.0, 4.25, 11.84], [-4.0, 8.49, 11.84], [-4.0, 7.07, 13.84], [-6.0, 5.66, 13.84], [-6.0, 4.24, 15.84], [-4.0, 8.49, 15.84], [-4.0, 7.07, 17.84], [-2.0, 5.66, 17.84], [-6.0, 4.24, 19.84], [-4.0, 8.49, 19.84], [-4.0, 7.07, 21.84], [-6.0, 5.66, 21.84], [-6.01, 4.26, 23.86], [-4.0, 8.47, 23.89], [-4.04, 7.11, 25.95], [-2.04, 5.7, 25.73], [-5.91, 4.3, 28.02], [-3.98, 8.53, 28.02], [-6.0, 5.14, 6.62], [-3.99, 7.6, 6.62], [2.0, 4.23, 7.87], [0.0, 2.85, 7.87], [0.0, 1.42, 9.84], [-6.0, 5.66, 9.84], [2.0, 4.25, 11.84], [0.0, 2.83, 11.84], [0.0, 1.41, 13.84], [2.0, 5.66, 13.84], [2.0, 4.24, 15.84], [0.0, 2.83, 15.84], [0.0, 1.41, 17.84], [-6.0, 5.66, 17.84], [2.0, 4.24, 19.84], [0.0, 2.83, 19.84], [0.0, 1.41, 21.84], [2.0, 5.66, 21.84], [2.02, 4.25, 23.87], [0.01, 2.83, 23.84], [0.01, 1.41, 25.84], [-6.0, 5.62, 25.91], [2.05, 4.41, 28.06], [0.09, 2.85, 27.84], [2.0, 5.14, 6.62], [0.01, 1.94, 6.62], [-2.0, 4.23, 7.87], [-4.0, 2.85, 7.87], [0.0, 7.08, 9.84], [2.0, 5.66, 9.84], [-2.0, 4.25, 11.84], [-4.0, 2.83, 11.84], [-0.0, 7.07, 13.84], [-2.0, 5.66, 13.84], [-2.0, 4.24, 15.84], [-4.0, 2.83, 15.84], [-0.0, 7.07, 17.84], [2.0, 5.66, 17.84], [-2.0, 4.24, 19.84], [-4.0, 2.83, 19.84], [-0.0, 7.07, 21.84], [-2.0, 5.66, 21.84], [-2.01, 4.22, 23.8], [-0.02, 8.49, 23.83], [0.0, 7.02, 25.78], [2.01, 5.64, 25.91], [-2.06, 4.09, 27.55], [-0.03, 8.35, 27.79], [-2.0, 5.14, 6.62], [0.01, 7.6, 6.62], [1.32, 1.97, 45.22], [-3.61, 3.47, 45.21], [-1.19, 2.54, 44.88], [-5.0, 5.64, 44.88], [-2.93, 7.17, 44.24], [2.07, 5.75, 44.24], [-4.8, 9.1, 43.95], [-0.38, 6.86, 43.95], [-0.05, 1.79, 42.81], [-3.91, 4.81, 42.81], [-2.59, 2.39, 42.77], [-5.33, 7.02, 42.77], [-1.22, 4.54, 43.15], [-6.89, 5.01, 43.16], [0.59, 5.9, 41.75], [-3.57, 8.5, 41.75], [-0.98, 8.24, 41.7], [1.7, 3.54, 41.7], [-6.87, 6.69, 40.74], [-2.8, 3.96, 40.74], [-1.44, 1.63, 40.52], [-4.23, 6.18, 40.52], [-3.88, 10.16, 39.71], [-1.07, 5.64, 39.71], [1.55, 5.08, 39.49], [-2.47, 7.86, 39.49], [-4.34, 3.64, 38.57], [0.91, 2.59, 38.57], [-5.95, 5.89, 38.51], [-1.74, 3.35, 38.51], [2.67, 4.26, 37.36], [-1.33, 7.09, 37.37], [0.01, 4.74, 37.36], [-2.67, 9.43, 37.37], [1.47, 6.81, 37.36], [-4.13, 7.37, 37.37], [-0.72, 2.62, 36.22], [-4.92, 5.17, 36.22], [-2.32, 4.88, 36.17], [-7.57, 5.93, 36.17], [-4.21, 9.1, 35.24], [-0.19, 6.31, 35.24], [1.22, 4.01, 35.02], [-1.59, 8.54, 35.02], [-5.23, 6.87, 34.24], [-2.41, 2.31, 34.14], [0.21, 1.8, 33.95], [-3.82, 4.54, 34.0], [-1.68, 5.89, 33.13], [-4.45, 10.66, 33.0], [-3.33, 8.28, 33.04], [0.93, 5.66, 32.97], [-6.61, 6.66, 31.88], [-2.74, 3.71, 31.82], [-1.45, 1.46, 31.76], [-4.04, 6.13, 31.96], [0.17, 3.5, 31.78], [-5.45, 4.04, 31.87], [1.86, 5.05, 30.44], [-2.17, 7.48, 31.02], [0.23, 7.15, 30.22], [-4.82, 8.33, 30.65], [-5.47, 5.76, 29.82], [-1.51, 3.05, 29.79], [0.01, 0.74, 29.59], [-2.79, 5.44, 29.7]], "relaxed_positions_A": [[-2.0, 9.89, 7.87], [-4.0, 8.51, 7.87], [-4.0, 7.08, 9.84], [-2.0, 5.66, 9.84], [-6.0, 4.25, 11.84], [-4.0, 8.49, 11.84], [-4.0, 7.07, 13.84], [-6.0, 5.66, 13.84], [-6.0, 4.24, 15.84], [-4.0, 8.49, 15.84], [-4.0, 7.07, 17.84], [-2.0, 5.66, 17.84], [-6.0, 4.24, 19.84], [-4.0, 8.49, 19.84], [-4.0, 7.07, 21.84], [-6.0, 5.66, 21.84], [-6.02, 4.26, 23.86], [-4.01, 8.48, 23.87], [-4.04, 7.12, 25.93], [-2.05, 5.71, 25.71], [-5.93, 4.31, 28.02], [-4.03, 8.59, 27.96], [-6.0, 5.14, 6.62], [-3.99, 7.6, 6.62], [2.0, 4.23, 7.87], [0.0, 2.85, 7.87], [0.0, 1.42, 9.84], [-6.0, 5.66, 9.84], [2.0, 4.25, 11.84], [0.0, 2.83, 11.84], [0.0, 1.41, 13.84], [2.0, 5.66, 13.84], [2.0, 4.24, 15.84], [0.0, 2.83, 15.84], [0.0, 1.41, 17.84], [-6.0, 5.66, 17.84], [2.0, 4.24, 19.84], [0.0, 2.83, 19.84], [0.0, 1.41, 21.84], [2.0, 5.66, 21.84], [2.0, 4.24, 23.86], [-0.0, 2.82, 23.84], [-0.01, 1.39, 25.83], [-6.0, 5.63, 25.91], [1.98, 4.42, 28.02], [0.05, 2.86, 27.81], [2.0, 5.14, 6.62], [0.01, 1.94, 6.62], [-2.0, 4.23, 7.87], [-4.0, 2.85, 7.87], [0.0, 7.08, 9.84], [2.0, 5.66, 9.84], [-2.0, 4.25, 11.84], [-4.0, 2.83, 11.84], [0.0, 7.07, 13.84], [-2.0, 5.66, 13.84], [-2.0, 4.24, 15.84], [-4.0, 2.83, 15.84], [0.0, 7.07, 17.84], [2.0, 5.66, 17.84], [-2.0, 4.24, 19.84], [-4.0, 2.83, 19.84], [0.0, 7.07, 21.84], [-2.0, 5.66, 21.84], [-2.02, 4.22, 23.8], [-0.03, 8.5, 23.82], [-0.01, 7.03, 25.75], [1.98, 5.64, 25.87], [-2.09, 4.12, 27.53], [-0.05, 8.36, 27.77], [-2.0, 5.14, 6.62], [0.01, 7.6, 6.62], [1.38, 1.93, 45.24], [-3.56, 3.44, 45.23], [-1.13, 2.51, 44.9], [-4.94, 5.61, 44.9], [-2.88, 7.13, 44.26], [2.12, 5.71, 44.26], [-4.74, 9.06, 43.97], [-0.32, 6.82, 43.97], [0.01, 1.75, 42.83], [-3.85, 4.78, 42.83], [-2.54, 2.36, 42.79], [-5.27, 6.98, 42.79], [-1.16, 4.5, 43.17], [-6.83, 4.97, 43.17], [0.65, 5.86, 41.77], [-3.51, 8.46, 41.77], [-0.92, 8.2, 41.71], [1.76, 3.51, 41.72], [-6.81, 6.65, 40.76], [-2.74, 3.92, 40.76], [-1.38, 1.6, 40.54], [-4.17, 6.14, 40.54], [-3.82, 10.12, 39.73], [-1.02, 5.6, 39.73], [1.61, 5.04, 39.51], [-2.42, 7.83, 39.51], [-4.29, 3.6, 38.58], [0.97, 2.56, 38.58], [-5.89, 5.86, 38.52], [-1.68, 3.31, 38.53], [2.73, 4.22, 37.38], [-1.27, 7.05, 37.38], [0.07, 4.71, 37.38], [-2.62, 9.39, 37.39], [1.52, 6.77, 37.38], [-4.08, 7.33, 37.38], [-0.66, 2.59, 36.24], [-4.87, 5.13, 36.24], [-2.27, 4.84, 36.19], [-7.51, 5.89, 36.19], [-4.16, 9.06, 35.26], [-0.13, 6.27, 35.25], [1.27, 3.98, 35.04], [-1.53, 8.5, 35.04], [-5.18, 6.84, 34.27], [-2.35, 2.28, 34.18], [0.25, 1.79, 33.96], [-3.8, 4.51, 34.01], [-1.63, 5.85, 33.16], [-4.4, 10.64, 33.05], [-3.29, 8.26, 33.06], [0.98, 5.64, 33.0], [-6.57, 6.66, 31.9], [-2.71, 3.7, 31.85], [-1.41, 1.44, 31.78], [-4.01, 6.12, 31.98], [0.21, 3.49, 31.77], [-5.45, 4.05, 31.85], [1.89, 5.04, 30.41], [-2.09, 7.43, 31.08], [0.27, 7.13, 30.17], [-4.77, 8.32, 30.64], [-5.46, 5.81, 29.8], [-1.52, 3.06, 29.79], [0.03, 0.76, 29.59], [-2.81, 5.46, 29.69]], "largest_force_eV_per_A": 0.024}, "notes_on_the_results": {"warnings": ["Alone, the slab of Ge has states deep in its gap, as a face that isn't fully reconstructed does. Its bare levels, the dipole and the work may therefore be far from a real surface's, and so may the line-up where the crystals hardly bond.", "The Fermi level has reached r²SCAN's own valence band, whose carriers hold it back, so the barriers are less sure. The edges are read just behind the relaxed atoms."]}, "run_times": ["structure search with the learned potential PET-MAD and D3 (138 atoms): 330 s on 16 vCPUs (AMD EPYC).", "r²SCAN+rVV10 potentials and edges of a bulk crystal in our DFT code (2 atoms): 3 s on 16 vCPUs (AMD EPYC).", "HSE06 band edges of a bulk crystal in our DFT code (2 atoms): 4 s on 16 vCPUs (AMD EPYC).", "r²SCAN+rVV10 relaxation of a slab in our DFT code, 7 runs (66 to 138 atoms): 87 to 676 s each on 16 vCPUs (Intel Xeon).", "r²SCAN+rVV10 single point of a slab in our DFT code, 3 runs (138 atoms): 476 to 559 s each on 60 vCPUs (Intel Xeon).", "r²SCAN+rVV10 single point of a slab in our DFT code, 4 runs (66 to 72 atoms): 102 to 290 s each on 16 vCPUs (AMD EPYC, Intel Xeon)."]}